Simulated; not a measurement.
{"formula": "Ca2Ag7Al3", "space_group": "P2/m", "property": "orbital make-up of the electronic states", "method": {"name": "r²SCAN, with Löwdin's projections of the states", "program": "our DFT code", "known_error": "In our tests on 61 crystals, our DFT code and VASP agreed within 0.05 eV on a centre and 1 point on a share nine times in ten, but another choice of orbitals often changes a share by 10 to 60% of itself, and typically moves a centre by 0.1 eV, or by 0.3 for an early metal's d and 0.7 for a metal's p."}, "notes": ["Our DFT code projects the states on free atoms' orbitals, made orthogonal by Löwdin's method, and our own script averages over energy, so counts and shares are approximate.", "A shell's centre is the mean energy of the middle 80% of its filled states, over all its element's atoms, and its marks are the means around their 10% and 90% points. Its count includes its share of the bonds, so a formally empty shell has one too.", "Energies are from the Fermi level, and states are counted down to −12 eV, or −17 for Al 3p. A shell may have gaps between its marks, so its centre is a mean and needn't be a level. Weight in a distant band can pull a mark far out, and the centre too.", "Densities of states are of both spins, and are converged to about 5%, except beside narrow peaks and in dips. Those at the Fermi level are averaged over about 0.1 eV, so beside a steep edge they take in its tail.", "The rest of the states lies in shells that aren't named, such as most elements' outer s, or in no orbital, as between the atoms. Most metals' empty p shells aren't projected on, so their neighbours' counts and shares take in part of that weight.", "The empty d shell of Ca is projected on for the shares, and not for the counts.", "The d shell of Ca is wide enough to take in part of the neighbours' states, so its weight at the Fermi level can be too high."], "structure": {"cell": {"a": 5.643, "b": 4.513, "c": 9.342, "beta": 90.73}, "sites": [["Ca", "2m", 0.2378, 0, 0.7505], ["Ag", "1b", 0, 0.5, 0], ["Ag", "1e", 0.5, 0.5, 0], ["Ag", "1f", 0, 0.5, 0.5], ["Ag", "2m", 0.2532, 0, 0.0967], ["Ag", "2m", 0.2784, 0, 0.4105], ["Al", "1h", 0.5, 0.5, 0.5], ["Al", "2n", 0.2488, 0.5, 0.2498]], "relaxed_in": "r²SCAN", "starting_structure": "a guess, made by putting other elements into another crystal's structure, and relaxing or resizing it with learned potentials"}, "values": {"filled_shells": {"Ag 4d": {"electrons_per_atom": 9.8, "centre_eV": -5.26, "lower_mark_eV": -6.3, "upper_mark_eV": -4.1}, "Al 3p": {"electrons_per_atom": 2.9, "centre_eV": -2.89, "lower_mark_eV": -6.6, "upper_mark_eV": -0.4}}, "states_at_the_fermi_level_per_eV_per_atom": 0.41, "mean_states_per_eV_per_atom_in_ranges_from_the_fermi_level": {"−1.5 to 0 eV": 0.36, "−0.3 to 0 eV": 0.41, "0 to 0.3 eV": 0.38, "0 to 1.5 eV": 0.34}, "shares_at_the_fermi_level_percent": {"Al 3p": 37, "Ca 3d": 18, "Ag 4d": 8, "the rest": 37}, "states_at_the_fermi_level_per_eV_per_atom_of_its_element": {"Ca 3d": 0.44, "Ag 4d": 0.055, "Al 3p": 0.6}}, "ground_state": {"method": "r²SCAN", "program": "our DFT code", "energy_above_hull_meV_per_atom": 1, "magnetic_order": "none"}, "notes_on_the_results": {"notes": ["Within 1.5 eV of the Fermi level the density of states, per eV and atom and averaged over about 0.1 eV, is highest (0.41) at −0.10 eV. Within 1.5 eV of the Fermi level it is lowest (0.25) at the lower end of that range."]}, "run_times": {"this_property": ["Our DFT code, r²SCAN single point with density of states, 2 runs (12 atoms, 224 k-points, 1,260-point k-mesh for the density of states): 38 to 47 s each on 16 vCPUs (AMD EPYC).", "Of these, the runs added for the analysis of the shells (methods run: r²SCAN) used 10 vCPU-minutes.", "Of these, the runs added for the analysis of the Fermi level (methods run: r²SCAN) used 13 vCPU-minutes.", "A calculation may also rest on runs that weren't added for it."]}}